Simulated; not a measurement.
{"formula": "Fr3AuSe2", "space_group": "R-3c", "property": "Bader charges", "method": {"name": "r²SCAN+rVV10, with Bader's analysis of the density", "program": "our DFT code", "known_error": "In our tests on over 100 crystals, our DFT code's and VASP's mean charges of an element differed by 0.01 e in the median, and by about 0.3 e at most, in perchlorates, where our DFT code's match a calculation with all the electrons."}, "notes": ["A Bader charge is not an oxidation state: in a salt it's usually smaller, and in an alloy it also counts how the atoms share the space.", "Our own script averages the atoms' charges, and gives any maximum of the density on a bond between two like atoms of a non-metal or metalloid to those atoms.", "The values leave out spin–orbit coupling.", "The remaining notes are on the crystal's structure and ground state.", "Nearly all the compounds of Fr from which the hull is built are copies of like elements' compounds, so a missing competing phase is likelier than usual.", "The gap in r²SCAN+rVV10 is typically 20 to 30% too narrow, by our tests."], "structure": {"cell": {"a": 9.914, "c": 19.077}, "sites": [["Fr", "18e", 0.2886, 0, 0.25], ["Au", "6b", 0, 0, 0], ["Se", "12c", 0, 0, 0.1275]], "relaxed_in": "r²SCAN+rVV10", "starting_structure": "a guess, made by putting other elements into another crystal's structure, with its cell estimated from like compounds, by learned potentials and a fit to DFT's volumes"}, "values": {"mean_charges_e": {"Fr": 0.77, "Au": -0.29, "Se": -1.01}, "mean_basin_volumes_Å3": {"Fr": 46.7, "Au": 36.8, "Se": 42.5}}, "ground_state": {"method": "r²SCAN+rVV10", "program": "our DFT code", "energy_above_hull_meV_per_atom": 0, "magnetic_order": "none"}, "notes_on_the_results": {"notes": ["The basins leave out 3% of the cell, where the density is under 0.001 electrons per bohr³."]}, "run_times": {"this_property": ["Our DFT code, r²SCAN+rVV10 single point with Bader charges (12 atoms, 80 k-points): 1.9 min on 4 vCPUs (Intel Xeon)."]}}